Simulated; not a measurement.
{"series": "Wet etching of Si(OH)₃–F, with 1 further water molecule", "what_changes": "the etchant", "about": "These values are gathered from the members' own records, and the series may have further members that aren't given here. A pair of members is compared in the methods that have both. The methods disagree on it if two put it in opposite orders, each by more than any stated margin, and it's otherwise too close to tell if one is within that margin. Signs are counted likewise. A percentage is null where the mean size is within the margin. Agreement between methods doesn't show that they're right.", "quantities": [{"quantity": "the free-energy barrier at 25 °C, in kJ/mol, as the largest rise from the separate reactants, their complex or an intermediate", "methods_and_checks": ["Each cluster is a free molecule, whose name gives the bond that breaks after a dash, or as atoms 1 and 2 of its SMILES, and one step's rate isn't a film's etch rate. The functionals' values are def2-TZVPD single points by PySCF 2.15.1, in SMD water unless another continuum is named, on B3LYP-D4's structures, which a learned potential proposed, and with B3LYP-D4's vibrations. Any CCSD(T) is Psi4 1.11's DLPNO, with MP2's correction to the basis limit and ωB97M-V's solvation. The separate reactants are the cluster alone, and the etchant with its waters, each at 1 mol/L but for water, which is pure. Every method's barrier is along the path whose top is the lowest found by ωB97M-V, though it may start from a minimum beside that path, and every method's highest free energy is on that same path, which needn't be the lowest by the other methods. These calculations missed their check against measurements. ωB97M-V's barriers are 13 kJ/mol (17%) off on average for molecules in water, and order 49 of 53 clearly different pairs rightly, but its differences are about as far off as the measured ones are large. Against films' etch rates it's 27 kJ/mol (30%) off for Si, Ge and their compounds, and 44 (54%) too low for metals' oxides. It orders only 24 of 35 clear pairs of films rightly, and wrongly makes nitride faster than silica in dilute HF, and Ge slower than Si in H₂O₂.", {"for": ["OH⁻", "H₃O⁺ (hydrolysis)"], "about": "The continuum alone hydrates a small ion too weakly, so with few waters the separate reactants lie too high, by tens of kJ/mol where there are none, and the levels above them are too low. The barrier can still be much higher, with so little water to carry a proton or hydrate the group that leaves."}, {"for": ["OH⁻", "H₃O⁺ (hydrolysis)"], "about": "Water's own path also runs in such a bath, so a barrier above water's doesn't mean that this etchant slows the step."}], "members": [{"member": "water", "note": "Associative.", "ωB97M-V": 95.4, "PBE0-D3(BJ)": 95.1, "r²SCAN-D4": 86.7, "LC-ωPBE-D3(BJ)": 96.7, "CCSD(T)": 106.9, "ωB97M-V in C-PCM": 102.7}, {"member": "OH⁻", "note": "Associative.", "ωB97M-V": 45.6, "PBE0-D3(BJ)": 48.4, "r²SCAN-D4": 43.8, "LC-ωPBE-D3(BJ)": 47.5, "CCSD(T)": 48.7, "ωB97M-V in C-PCM": 40.1}, {"member": "H₃O⁺ (hydrolysis)", "note": "Associative.", "ωB97M-V": 110.9, "PBE0-D3(BJ)": 115.3, "r²SCAN-D4": 113.4, "LC-ωPBE-D3(BJ)": 114.3, "CCSD(T)": 117.7, "ωB97M-V in C-PCM": 106.7}], "agreement": {"margin": 4.0, "all methods": {"on_each_member's_sign": {"agree": 3, "disagree": 0}, "on_each_pair's_order": {"agree": 2, "disagree": 0, "too_close_to_tell": 1}}, "PBE0-D3(BJ) against ωB97M-V": {"on_each_member's_sign": {"agree": 3, "disagree": 0}, "on_each_pair's_order": {"agree": 3, "disagree": 0}, "mean_difference": 2.3, "mean_absolute_difference_as_percent_of_the_mean_size": 3.0, "mean_absolute_difference_in_changes_between_members_as_percent_of_their_mean_size": 7.2}, "r²SCAN-D4 against ωB97M-V": {"on_each_member's_sign": {"agree": 3, "disagree": 0}, "on_each_pair's_order": {"agree": 3, "disagree": 0}, "mean_difference": -2.67, "mean_absolute_difference_as_percent_of_the_mean_size": 5.2, "mean_absolute_difference_in_changes_between_members_as_percent_of_their_mean_size": 17.2}, "LC-ωPBE-D3(BJ) against ωB97M-V": {"on_each_member's_sign": {"agree": 3, "disagree": 0}, "on_each_pair's_order": {"agree": 3, "disagree": 0}, "mean_difference": 2.2, "mean_absolute_difference_as_percent_of_the_mean_size": 2.6, "mean_absolute_difference_in_changes_between_members_as_percent_of_their_mean_size": 3.2}, "CCSD(T) against ωB97M-V": {"on_each_member's_sign": {"agree": 3, "disagree": 0}, "on_each_pair's_order": {"agree": 3, "disagree": 0}, "mean_difference": 7.13, "mean_absolute_difference_as_percent_of_the_mean_size": 8.5, "mean_absolute_difference_in_changes_between_members_as_percent_of_their_mean_size": 12.9}, "ωB97M-V in C-PCM against ωB97M-V": {"on_each_member's_sign": {"agree": 3, "disagree": 0}, "on_each_pair's_order": {"agree": 2, "disagree": 0, "too_close_to_tell": 1}, "mean_difference": -0.8, "mean_absolute_difference_as_percent_of_the_mean_size": 6.7, "mean_absolute_difference_in_changes_between_members_as_percent_of_their_mean_size": 19.6}}}, {"quantity": "the path's highest free energy above the separate reactants at 25 °C, in kJ/mol", "methods_and_checks": ["Each cluster is a free molecule, whose name gives the bond that breaks after a dash, or as atoms 1 and 2 of its SMILES, and one step's rate isn't a film's etch rate. The functionals' values are def2-TZVPD single points by PySCF 2.15.1, in SMD water unless another continuum is named, on B3LYP-D4's structures, which a learned potential proposed, and with B3LYP-D4's vibrations. Any CCSD(T) is Psi4 1.11's DLPNO, with MP2's correction to the basis limit and ωB97M-V's solvation. The separate reactants are the cluster alone, and the etchant with its waters, each at 1 mol/L but for water, which is pure. Every method's barrier is along the path whose top is the lowest found by ωB97M-V, though it may start from a minimum beside that path, and every method's highest free energy is on that same path, which needn't be the lowest by the other methods. These calculations missed their check against measurements. ωB97M-V's barriers are 13 kJ/mol (17%) off on average for molecules in water, and order 49 of 53 clearly different pairs rightly, but its differences are about as far off as the measured ones are large. Against films' etch rates it's 27 kJ/mol (30%) off for Si, Ge and their compounds, and 44 (54%) too low for metals' oxides. It orders only 24 of 35 clear pairs of films rightly, and wrongly makes nitride faster than silica in dilute HF, and Ge slower than Si in H₂O₂.", {"for": ["OH⁻", "H₃O⁺ (hydrolysis)"], "about": "The continuum alone hydrates a small ion too weakly, so with few waters the separate reactants lie too high, by tens of kJ/mol where there are none, and the levels above them are too low. The barrier can still be much higher, with so little water to carry a proton or hydrate the group that leaves."}, {"for": ["OH⁻", "H₃O⁺ (hydrolysis)"], "about": "Water's own path also runs in such a bath, so a barrier above water's doesn't mean that this etchant slows the step."}], "members": [{"member": "water", "ωB97M-V": 95.4, "PBE0-D3(BJ)": 95.1, "r²SCAN-D4": 86.7, "LC-ωPBE-D3(BJ)": 96.7, "CCSD(T)": 106.9, "ωB97M-V in C-PCM": 102.7}, {"member": "OH⁻", "ωB97M-V": 5.7, "PBE0-D3(BJ)": 5.6, "r²SCAN-D4": -0.4, "LC-ωPBE-D3(BJ)": 11.0, "CCSD(T)": 7.9, "ωB97M-V in C-PCM": -13.3}, {"member": "H₃O⁺ (hydrolysis)", "ωB97M-V": 110.9, "PBE0-D3(BJ)": 115.3, "r²SCAN-D4": 113.4, "LC-ωPBE-D3(BJ)": 114.3, "CCSD(T)": 117.7, "ωB97M-V in C-PCM": 106.7}], "agreement": {"margin": 4.0, "all methods": {"on_each_member's_sign": {"agree": 2, "disagree": 1}, "on_each_pair's_order": {"agree": 2, "disagree": 0, "too_close_to_tell": 1}}, "PBE0-D3(BJ) against ωB97M-V": {"on_each_member's_sign": {"agree": 3, "disagree": 0}, "on_each_pair's_order": {"agree": 3, "disagree": 0}, "mean_difference": 1.33, "mean_absolute_difference_as_percent_of_the_mean_size": 2.3, "mean_absolute_difference_in_changes_between_members_as_percent_of_their_mean_size": 4.5}, "r²SCAN-D4 against ωB97M-V": {"on_each_member's_sign": {"agree": 2, "disagree": 0, "too_close_to_tell": 1}, "on_each_pair's_order": {"agree": 3, "disagree": 0}, "mean_difference": -4.1, "mean_absolute_difference_as_percent_of_the_mean_size": 8.2, "mean_absolute_difference_in_changes_between_members_as_percent_of_their_mean_size": 10.6}, "LC-ωPBE-D3(BJ) against ωB97M-V": {"on_each_member's_sign": {"agree": 3, "disagree": 0}, "on_each_pair's_order": {"agree": 3, "disagree": 0}, "mean_difference": 3.33, "mean_absolute_difference_as_percent_of_the_mean_size": 4.7, "mean_absolute_difference_in_changes_between_members_as_percent_of_their_mean_size": 3.8}, "CCSD(T) against ωB97M-V": {"on_each_member's_sign": {"agree": 3, "disagree": 0}, "on_each_pair's_order": {"agree": 3, "disagree": 0}, "mean_difference": 6.83, "mean_absolute_difference_as_percent_of_the_mean_size": 9.7, "mean_absolute_difference_in_changes_between_members_as_percent_of_their_mean_size": 8.8}, "ωB97M-V in C-PCM against ωB97M-V": {"on_each_member's_sign": {"agree": 2, "disagree": 1}, "on_each_pair's_order": {"agree": 2, "disagree": 0, "too_close_to_tell": 1}, "mean_difference": -5.3, "mean_absolute_difference_as_percent_of_the_mean_size": 14.4, "mean_absolute_difference_in_changes_between_members_as_percent_of_their_mean_size": 25.0}}}]}